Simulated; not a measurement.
{"reaction": "Rh(EtCp) + GeH4 → RhH(EtCp)(GeH3)", "what": "Oxidative addition in the gas: the metal inserts into the Ge–H bond of GeH4.", "abbreviations": {"EtCp": "ethylcyclopentadienyl, C7H9"}, "about": "One reaction of two uncharged molecules in the gas. The first is a precursor for atomic layer or chemical vapour deposition, a fragment of one or the product of its earlier exchanges, and the other a co-reactant, etchant, by-product or radical that it may meet. Such reactions run where doses overlap, and are only analogues of those on a surface. The reaction was listed by rule, so the same pair may react faster in another way, and its molecules may never have been made. Each is taken as a monomer, though some, such as BH3 and many of Al's, dimerise. Formulas show which atoms are joined, and no multiple bonds.", "method": {"program": "PySCF 2.15.1, in Gaussian basis sets with density fitting. Elements beyond Kr have scalar-relativistic core potentials, and lighter ones no relativity.", "search": "The learned potential OrbMol-v2 searched each molecule's shapes, conformers and spins. It sought the path from random guesses with the bonds half made, and by drawing the free molecules together, and followed each saddle down on both sides. Isomers of one complex are taken to interconvert freely.", "structures": "The lowest few forms of each molecule and the lowest path's saddles were relaxed in ωB97X-D3(BJ), in def2-TZVP with def2-SVP on C and H. So were that path's intermediates, and the reactants' complex and the deepest one where the potential binds them by over 34 kJ/mol, in one whole spin. That functional also gave the harmonic vibrations (by finite differences), the dipoles, the Mayer bond orders and the Hirshfeld charges, whose free atoms are spherical, spin-restricted Hartree–Fock ones.", "energies": "Single points on those structures in def2-TZVPD, with no counterpoise correction. ωB97M-V is the main method, and each molecule has the spin that is lowest in it. Open shells are unrestricted, and so is a singlet saddle, pair's complex or molecule with a partly filled d shell, where ωB97X-D3(BJ) finds that lower. Those states were tested for stability only in that functional, from which the others start. The d⁰ molecules of Cr, Ru and Os were tested too, unless a doubt says otherwise, but are taken as open shells only where all four functionals prefer that by 8 kJ/mol or more, since exact exchange favours it. Other singlet molecules are restricted and untested. r²SCAN has no exact exchange, and usually puts barriers too low. Spin–orbit coupling is left out, but for the levels of free O, OH and halogen atoms, which are from separate first-order PBE0 runs in our DFT code.", "thermal_terms": "Ideal gases at 1 bar, of rigid rotors with unscaled harmonic vibrations, each in one conformer. The entropy of modes under about 100 cm⁻¹ is damped by Grimme's formula. All the methods share these terms.", "rates": "Transition-state theory from the free reactants over each saddle, with Eckart's tunnelling. That is in series with their meeting, as hard spheres 5 Å across, and with the products' parting, by detailed balance with such a meeting (or for a single product, with its falling apart at kT/h). They're forward rates, in the limit of high pressure, with any complex in a steady state. An error of 10 kJ/mol changes one eightfold at 300 °C. The shared entropies' error can be tenfold too, and isn't in the spread."}, "known_errors": ["Against measurements on small molecules, ωB97M-V missed three of our five marks. Its reaction enthalpies are off by 7 kJ/mol on average (8%) in 27 cases with no transition metal, which passed, and by 20 (24%) in 14 with one, which missed. Its 16 rates of abstraction are off threefold on average, which passed. Its 12 other rates are off twentyfold, and their changes between like cases by 106%, which missed. The worst are its only two of transition metals: Ti(NMe2)4 with NH3 is ten million times too slow, for no known reason, and Fe(CO)4 with H2, which changes spin, 20,000 times too fast. Its 20 activation energies are off by 7 kJ/mol (42%), which missed. In that order CCSD(T), which lacks that Ti case, is off by 6%, 16%, elevenfold, eightfold and 21%. Four more cases have no calculated rate. Nearly all the rates are of silanes and germanes, and none is of Mo, W, Ru, Rh or Ir, nor of an exchange between centres, a silylation, an addition to an oxo or a transfer of O.", "In 47 random cases with a rate, most of them small, a separate search from other random starts gave one over ten times higher in 1 (2%), by 300,000 times, and over ten times lower in 2.", "DFT refines only the potential's lowest saddle for a stage, unless that fails. "], "molecules": {"Rh(EtCp)": {"spin": "triplet", "other_spins_over_it_kJ_mol": {"singlet, as one determinant that mixes spins (⟨S²⟩ is 1.00 in ωB97M-V), so the pure spin's gap can be twice this": {"ωB97M-V": 26.9, "PW6B95-D3(BJ)": 24.5, "PBE0-D3(BJ)": 25.5, "r²SCAN-D4": 23.7}}, "charges_e": ["Rh +0.23"], "dipole_D": 1.5, "symmetry_number": 1}, "GeH4": {"spin": "singlet", "reacting_bonds": ["Ge–H 1.53 Å, order 0.96"], "charges_e": ["Ge +0.24"], "dipole_D": 0.0, "symmetry_number": 12}, "RhH(EtCp)(GeH3)": {"spin": "singlet", "reacting_bonds": ["Rh–Ge 2.38 Å, order 0.91", "Rh–H 1.57 Å, order 0.83"], "charges_e": ["Rh +0.24"], "dipole_D": 3.58, "symmetry_number": 1}}, "the_parted_bond_in_the_product": "Ge–H 2.40 Å, order 0.10", "of_which_zero_point_kJ_mol": 8.1, "reaction_entropy_at_298_K_J_mol_K": -162.9, "paths": [{"whole_spin": "singlet", "tries": 88, "path": "The lowest found. A lower one may exist."}, {"whole_spin": "triplet", "tries": 232, "path": "The lowest found. A lower one may exist.", "stages": [{"no_barrier": "On the potential the free reactants can fall together into an intermediate with both the old and the new bonds with no barrier. ωB97X-D3(BJ) single points at 20 places on that approach, from +2 to -105 kJ/mol over those molecules in their lowest spins, show none over 4 kJ/mol, though one between two of them wouldn't show, and that functional and basis tend to bind more than ωB97M-V does."}, {"no_saddle_in_DFT": "The potential has one between an intermediate with both the old and the new bonds and the product. DFT converged no saddle from it.", "electronic_energy_of_the_potentials_saddle_over_the_free_reactants_kJ_mol": {"ωB97M-V": -94.8, "PW6B95-D3(BJ)": -102.2, "PBE0-D3(BJ)": -113.3, "r²SCAN-D4": -140.2, "range": "45.4 kJ/mol, 40% of their mean size", "signs": "agree"}}], "lowest_complexes_found": [{"what": "an intermediate with both the old and the new bonds", "enthalpy_over_the_free_reactants_at_298_K_kJ_mol": {"ωB97M-V": -104.9, "PW6B95-D3(BJ)": -110.7, "PBE0-D3(BJ)": -123.9, "r²SCAN-D4": -149.7, "range": "44.8 kJ/mol, 37% of their mean size", "signs": "agree"}, "entropy_at_298_K_J_mol_K": -142.4, "parting": ["Ge–H 1.87 Å, order 0.37"], "forming": ["Rh–Ge 2.43 Å, order 0.74", "Rh–H 1.62 Å, order 0.61"], "charge_on_the_first_reactants_atoms_e": 0.11, "spin_on_them": 1.85}]}], "rates": {"whole_spin": "singlet", "no_saddle": "The methods enter only by the reaction's free energy, so their agreement says nothing of the rate's error.", "°C": [100, 200, 300, 400], "log10_rate_constant_cm3_per_molecule_and_s": {"hard spheres": [-9.5, -9.5, -9.4, -9.4]}, "ωB97M-V_log10_chance_per_collision": [0.0, 0.0, 0.0, 0.0], "ωB97M-V_limited_at_300_°C_by": "the reactants' meeting, so this is only a ceiling, and the need to line up can make the real rate far lower"}, "doubts": ["A single product has to lose its energy in collisions, so at a reactor's low pressure the rate can be far lower, or the product may fall apart in another way.", "Some of these results are doubtful; see the notes after them."], "notes_on_the_results": {"doubts": ["A stage of the triplet path has no saddle in DFT, and its rate takes that stage to be no bottleneck.", "The rate is the singlet path's, which the reactants in their lowest spins can reach only by a change of spin. That crossing wasn't calculated, and can make it far slower."]}, "run_times": ["search over shapes, conformers and spins, with the learned potential OrbMol-v2, 3 runs (5 to 22 atoms): 10 to 114 s each on 4 vCPUs (AMD EPYC, Intel Xeon).", "ωB97X-D3(BJ) relaxations and vibrations, and single points in four functionals, in PySCF, 4 runs (17 to 22 atoms): 1,462 to 5,368 s each on 16 vCPUs (AMD EPYC, Intel Xeon).", "ωB97X-D3(BJ) relaxations and vibrations, and single points in four functionals, in PySCF (5 atoms): 24 s on 4 vCPUs (AMD EPYC).", "search for a reaction's path, with the learned potential OrbMol-v2, 3 runs (22 atoms): 566 to 1,084 s each on 16 vCPUs (AMD EPYC, Intel Xeon).", "ωB97X-D3(BJ) single points along a path, in PySCF, 2 runs (22 atoms): 2,027 to 2,591 s each on 8 vCPUs (AMD EPYC).", "ωB97X-D3(BJ) saddle search and vibrations, and single points in four functionals, in PySCF (22 atoms): 9,266 s on 8 vCPUs (AMD EPYC).", "ωB97X-D3(BJ) relaxation of a complex, its vibrations, and single points in four functionals, in PySCF (22 atoms): 5,396 s on 8 vCPUs (AMD EPYC)."]}